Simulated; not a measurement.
{"formula": "RaPdPoO6", "space_group": "P312", "property": "effective masses", "method": {"name": "r²SCAN without spin–orbit coupling or phonons, as the bare bands' conductivity masses, averaged over each edge's carriers at 300 K", "program": "The DFT code and BoltzTraP2 26.3.1"}, "notes": ["A carrier's mass is the harmonic mean over directions.", "The distance to the next band is the least at one k-point, among the states within 0.1 eV of the edge.", "Spin–orbit coupling on its heavy atoms can change the masses markedly.", "Coordinates of k are in the reciprocal axes of the conventional cell.", "The remaining notes are on the crystal's structure and ground state.", "Nearly all the compounds of Po and Ra from which the hull is built are copies of like elements' compounds, so a missing competing phase is likelier than usual.", "In our tests on compounds of Rh, Ir, Pd, Pt or Au with oxygen or a halogen, the gap in r²SCAN was typically 30 to 50% narrower than HSE06's, which may itself be too wide."], "caution": "Some of these results are doubtful; see the notes after them.", "values": {"electron_mass_mₑ": 1.2, "electron_density_of_states_mass_mₑ": 1.9, "effective_density_of_conduction_states_at_300_K_per_cm3": 6.6e+19, "conduction_bottom_at": "Γ", "distance_to_the_next_conduction_band_eV": 0.65, "hole_mass_mₑ": 6.8, "hole_masses_by_direction_mₑ": {"in the ab plane": 8.6, "along c": 4.8}, "hole_density_of_states_mass_mₑ": 13, "effective_density_of_valence_states_at_300_K_per_cm3": 1.1e+21, "valence_top_at": "M", "distance_to_the_next_valence_band_eV": 0.08}, "structure": {"cell": {"a": 5.367, "c": 6.031}, "sites": [["Ra", "1a", 0, 0, 0], ["Pd", "1d", "1/3", "2/3", 0.5], ["Po", "1f", "2/3", "1/3", 0.5], ["O", "6l", 0.0098, 0.3801, 0.6881]], "relaxed_in": "r²SCAN", "starting_structure": "a guess, made by putting other elements into another crystal's structure, with its cell estimated from like compounds, by learned potentials and a fit to DFT's volumes"}, "ground_state": {"method": "r²SCAN", "program": "dft", "energy_above_hull_meV_per_atom": 5, "magnetic_order": "none"}, "notes_on_the_results": {"notes": ["HSE06 puts the valence top at K, so the holes' masses may differ from these.", "With spin–orbit coupling the conduction bottom is at a point near k = (0.33, 0.33, 0.09), so the electrons' masses may differ from these."], "on_the_method": {"known_error": "We have no test on bands as narrow as its holes', whose masses depend strongly on the functional, and whose real carriers often hop as small polarons."}}, "run_times": {"this_property": ["r²SCAN single point with band energies, 2 runs (9 atoms, 81 k-points): 28 s (bands at 55 k-points) and 34 s (bands at 59 k-points) on 4 vCPUs (Intel Xeon).", "r²SCAN single point with band energies, 3 runs (9 atoms, 81 k-points): from 26 s (bands at 193 k-points) to 29 s (bands at 320 k-points) on 16 vCPUs (Intel Xeon), summing to 81 s.", "BoltzTraP2, band interpolation and Boltzmann transport (9 atoms, 5 bands, 271 irreducible k-points): 6 s on 4 vCPUs (AMD EPYC).", "Together these used 26 vCPU-minutes."]}}